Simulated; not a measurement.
{"formula": "NbRuTe4", "space_group": "Pmn2_1", "property": "orbital make-up of the electronic states", "method": {"name": "r²SCAN+rVV10, with Löwdin's projections of the states", "program": "our DFT code", "known_error": "In our tests on 61 crystals, our DFT code and VASP agreed within 0.05 eV on a centre and 1 point on a share nine times in ten, but another choice of orbitals often changes a share by 10 to 60% of itself, and typically moves a centre by 0.1 eV, or by 0.3 for an early metal's d and 0.7 for a metal's p."}, "notes": ["Our DFT code projects the states on free atoms' orbitals, made orthogonal by Löwdin's method, and our own script averages over energy, so counts and shares are approximate.", "A shell's centre is the mean energy of the middle 80% of its filled states, over all its element's atoms, and its marks are the means around their 10% and 90% points. Its count includes its share of the bonds, so a formally empty shell has one too.", "Energies are from the Fermi level, and states are counted down to −12 eV, or −17 for Nb 4d, Te 5s and Te 5p. A shell may have gaps between its marks, so its centre is a mean and needn't be a level. Weight in a distant band can pull a mark far out, and the centre too.", "Densities of states are of both spins, and are converged to about 5%, except beside narrow peaks and in dips. Those at the Fermi level are averaged over about 0.1 eV, so beside a steep edge they take in its tail.", "The rest of the states lies in shells that aren't named, such as most elements' outer s, or in no orbital, as between the atoms. Most metals' empty p shells aren't projected on, so their neighbours' counts and shares take in part of that weight.", "These states are calculated without spin–orbit coupling, which would split Te 5p."], "values": {"filled_shells": {"Ru 4d": {"electrons_per_atom": 7.4, "centre_eV": -2.48, "lower_mark_eV": -5.0, "upper_mark_eV": -0.7}, "Nb 4d": {"electrons_per_atom": 4.3, "centre_eV": -2.5, "lower_mark_eV": null, "upper_mark_eV": -0.7}, "Te 5s": {"electrons_per_atom": 1.8, "centre_eV": -11.36, "lower_mark_eV": -12.4, "upper_mark_eV": -7.3}, "Te 5p": {"electrons_per_atom": 4.1, "centre_eV": -3.05, "lower_mark_eV": -5.2, "upper_mark_eV": -0.9}}, "states_at_the_fermi_level_per_eV_per_atom": 0.47, "mean_states_per_eV_per_atom_in_ranges_from_the_fermi_level": {"−1.5 to 0 eV": 0.77, "−0.3 to 0 eV": 0.52, "0 to 0.3 eV": 0.36, "0 to 1.5 eV": 0.39}, "shares_at_the_fermi_level_percent": {"Te 5p": 53, "Ru 4d": 25, "Nb 4d": 17, "Te 5s": 2, "the rest": 3}, "states_at_the_fermi_level_per_eV_per_atom_of_its_element": {"Ru 4d": 0.71, "Nb 4d": 0.49, "Te 5s": 0.011, "Te 5p": 0.37}}, "structure": {"cell": {"a": 3.746, "b": 12.55, "c": 13.218}, "sites": [["Ru", "2a", 0, 0.0365, 0], ["Ru", "2a", 0, 0.2663, 0.4851], ["Nb", "2a", 0, 0.5523, 0.002], ["Nb", "2a", 0, 0.78, 0.4869], ["Te", "2a", 0, 0.0722, 0.3942], ["Te", "2a", 0, 0.1689, 0.8424], ["Te", "2a", 0, 0.344, 0.1039], ["Te", "2a", 0, 0.3962, 0.6463], ["Te", "2a", 0, 0.5719, 0.3893], ["Te", "2a", 0, 0.6908, 0.8474], ["Te", "2a", 0, 0.8424, 0.0892], ["Te", "2a", 0, 0.922, 0.6375]], "relaxed_in": "r²SCAN+rVV10", "starting_structure": "a guess, made by putting other elements into another crystal's structure, and relaxing or resizing it with learned potentials"}, "ground_state": {"method": "r²SCAN+rVV10", "program": "our DFT code", "energy_above_hull_meV_per_atom": 39, "magnetic_order": "none"}, "notes_on_the_results": {"notes": ["Part of Nb 4d lies far down, among the s bands, which pull its lower mark down to −6.9 eV, so that isn't given as a value.", "Within 1.5 eV of the Fermi level the density of states, per eV and atom and averaged over about 0.1 eV, is highest (1.09) at the lower end of that range. Within 1.5 eV of the Fermi level it is lowest (0.18) at +0.75 eV."]}, "run_times": {"this_property": ["Our DFT code, r²SCAN+rVV10 single point with density of states (24 atoms, 90 k-points, 540-point k-mesh for the density of states): 12 min on 16 vCPUs (Intel Xeon)."]}}